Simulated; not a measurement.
{"formula": "Ba9SrTi10O30", "space_group": "P4", "property": "relaxed structure and ground state", "method": {"name": "r²SCAN+rVV10", "program": "dft", "in_general": "The crystal is relaxed with density functional theory in a plane-wave PAW code, using r²SCAN+rVV10, with spin. That is r²SCAN, a meta-GGA functional, with the nonlocal rVV10 term for dispersion forces. DFT starts from a learned potential's guess (PET-MAD or PET-OMat) where that lies near the starting structure, and from the starting structure too where the guess goes far. A few collinear magnetic orders are tried wherever a moment survives, and the relaxation keeps the starting symmetry unless such an order lowers it. All this is at 0 K, for perfectly ordered crystals, without zero-point energy, spin–orbit coupling or a Hubbard U.", "caveats": ["The real crystal has Ba and Sr at random. This is an ordered model of it, in a supercell of ten formula units."]}, "values": {"volume_Å3_per_atom": 12.7, "density_g_per_cm3": 5.97, "formation_energy_eV_per_atom": -3.49, "cohesive_energy_eV_per_atom": 6.62, "band_gap_eV": 2.24, "magnetic_order": "none"}, "structure": {"cell": {"a": 8.856, "c": 8.094}, "sites": [["Ba", "1a", 0, 0, 0], ["Ba", "4d", 0.1995, 0.4007, -0.0004], ["Ba", "4d", 0.1997, 0.4004, 0.5], ["Sr", "1a", 0, 0, 0.4942], ["Ti", "1b", 0.5, 0.5, 0.242], ["Ti", "1b", 0.5, 0.5, 0.7416], ["Ti", "4d", 0.0997, 0.7013, 0.2432], ["Ti", "4d", 0.0994, 0.702, 0.7402], ["O", "1b", 0.5, 0.5, 0.0141], ["O", "1b", 0.5, 0.5, 0.5141], ["O", "2c", 0, 0.5, 0.2595], ["O", "2c", 0, 0.5, 0.7564], ["O", "4d", 0.0986, 0.1975, 0.2621], ["O", "4d", 0.099, 0.1986, 0.7568], ["O", "4d", 0.0995, 0.7013, 0.0151], ["O", "4d", 0.0989, 0.7047, 0.5133], ["O", "4d", 0.3003, 0.6011, 0.2587], ["O", "4d", 0.3, 0.6011, 0.7577]], "relaxed_in": "r²SCAN+rVV10", "starting_structure": "a guess, made by putting Sr on some of the Ba sites of a supercell of BaTiO3", "before_relaxation": {"space_group": "P4", "cell": {"a": 8.901, "c": 8.027}, "sites": [["Ba", "1a", 0, 0, 0], ["Ba", "4d", 0.2, 0.4, 0], ["Ba", "4d", 0.2, 0.4, 0.5], ["Sr", "1a", 0, 0, 0.5], ["Ti", "1b", 0.5, 0.5, 0.239], ["Ti", "1b", 0.5, 0.5, 0.739], ["Ti", "4d", 0.1, 0.7, 0.239], ["Ti", "4d", 0.1, 0.7, 0.739], ["O", "1b", 0.5, 0.5, 0.0105], ["O", "1b", 0.5, 0.5, 0.5105], ["O", "2c", 0, 0.5, 0.256], ["O", "2c", 0, 0.5, 0.756], ["O", "4d", 0.1, 0.2, 0.256], ["O", "4d", 0.1, 0.2, 0.756], ["O", "4d", 0.1, 0.7, 0.0105], ["O", "4d", 0.1, 0.7, 0.5105], ["O", "4d", 0.3, 0.6, 0.256], ["O", "4d", 0.3, 0.6, 0.756]]}}, "notes_on_the_results": {"notes": ["Relaxed Ba₉SrTi₁₀O₃₀: space group P4, 50 atoms in the primitive cell, 12.70 Å³ per atom, 5.97 g/cm³", "Neighbours: Ba1, Ba2 and Ba3 have 12 O at 2.77 to 2.92 Å [BaO₁₂ cuboctahedron]. Sr has 12 O (4 at 2.71, 4 at 2.76 and 4 at 2.89 Å) [SrO₁₂ cuboctahedron]. Ti1, Ti2, Ti3 and Ti4 have 6 O at 1.84 to 2.23 Å [TiO₆ octahedron, uneven bonds, angles 85 to 95°]. O1, O2 and O7 have 2 Ti (1 at 1.84 to 1.85 and 1 at 2.20 to 2.23 Å) (180° apart) and 4 Ba at 2.79 to 2.81 Å. O3, O4, O9 and O10 have 2 Ti at 1.99 to 2.00 Å (172 to 173° apart) and 4 Ba at 2.77 to 2.89 Å. O5 and O6 have 2 Ti at 1.97 to 1.98 Å (171 to 172° apart), 1 Sr at 2.71 to 2.89 Å and 3 Ba at 2.78 to 2.92 Å. O8 has 2 Ti at 1.84 and 2.19 Å (178° apart), 1 Sr at 2.76 Å and 3 Ba (1 at 2.80, 1 at 2.81 and 1 at 2.84 Å). The shortest Ba–Ti distance is 3.41 Å, Sr–Ti 3.42 Å, Ti–Ti 3.93 Å, Ba–Ba 3.95 Å and Ba–Sr 3.96 Å.", "Formation energy: −3.490 eV per atom, from bcc Ba (space group Im-3m), fcc Sr (space group Fm-3m, ferromagnetic in r²SCAN+rVV10, unlike the real metal; the moments lower it by about 8 meV per atom), ω-Ti (space group P6/mmm, lower in r²SCAN+rVV10 than its usual form) and O₂ molecules.", "Magnetism: no moments survive from a start with parallel spins.", "Band gap (r²SCAN+rVV10): 2.24 eV. Whether it is direct is left open, since the calculated cell is nearly 10 copies of a smaller one, whose bands it folds together."]}, "run_times": {"this_calculation": ["The learned potential PET-MAD, first guess at the structure, which DFT may not use (50 atoms): 13 s on 4 vCPUs (AMD EPYC).", "r²SCAN+rVV10 single point, 2 runs (50 atoms): 26 s (72 k-points) and 80 s (3×3×3 k-mesh, spin-polarised) on 16 vCPUs (AMD EPYC).", "r²SCAN+rVV10 relaxation (50 atoms, 3×3×3 k-mesh, 10 steps): 2.5 min on 16 vCPUs (AMD EPYC).", "r²SCAN+rVV10 single point with band energies, 5 runs (50 atoms, 3×3×3 k-mesh): from 29 s (bands at 11 k-points) to 67 s (bands at 31 k-points) on 16 vCPUs (AMD EPYC), summing to 3.9 min.", "Together these used 2.2 vCPU-hours."]}}